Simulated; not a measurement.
{"material": "P6₃/mmc WS₂(0001) on P-4m2 InGaP₂(112) [zincblende (110)]", "family": "junctions of semiconductors and insulators", "design": {"substrate": "InGaP2", "film": "WS2", "fit": 1}, "method": "One abrupt interface between two stoichiometric slabs in vacuum, at 0 K, with the film strained to the substrate. Indices are on the axes of each space group's standard setting. Each crystal was relaxed beforehand in r²SCAN+rVV10 in VASP. The learned potential PET-MAD ranked its faces and endings, and with D3 chose the arrangement, and but for magnetic metals and some other magnets set the film's thinning and inner displacements and each slab's far face, which DFT holds as they are. r²SCAN+rVV10 in our DFT code (PAW, 480 eV, dipole correction) relaxed up to 6 Å on each side of the interface, and the same atoms of each slab alone, for up to three pairs of endings. The values are those of the pair with the highest work of separation less the cost of its two cuts, which is the potential's less what the bare slabs gain in DFT. Band edges are those of the unstrained bulk crystals in HSE06, plus any spin–orbit shift from r²SCAN in VASP, lined up by the atoms' potentials in each slab's middle, and followed to the interface along any field there.", "check_against_measurements": {"summary": "The valence offsets were compared with published measurements on 103 pairs, whatever face was measured, and the conduction offsets on 40, many of them derived from measured gaps. They were 0.91 and 0.93 eV off (root mean square). Half of the valence offsets were within 0.38 eV, but 19 missed by over 1 eV, and the worst by 3.9 eV. Sorted afterwards, those with a face that is said to be made neutral by a partly filled plane, or with a warning of a field, did no better than predicting no change, and those with a gap of over 6 eV were about 1.2 eV off. The work and the dipole are unchecked. About a fifth of the library was added after this comparison: most of its magnets, ordered alloys and semimetals, every crystal of over 24 atoms, and those with Pr, Nd or a noble gas.", "properties": {"valence offset": {"bar": "missed, with a mean error in a change of 0.92 eV, against a bar of 0.35 and 1.76 for predicting no change", "least_change_taken_as_resolved": "0.95 eV"}, "conduction offset": {"bar": "missed, with a mean error in a change of 0.70 eV, against a bar of 0.35 and 1.42 for predicting no change", "least_change_taken_as_resolved": "0.95 eV"}}}, "warnings": ["InGaP₂ is a small ordered cell, which stands for a crystal whose mixed atoms are usually disordered. Its gap and band edges may differ from a random one's by a few tenths of an eV.", "Nothing tests how far the two crystals would react in time, or whether this interface could be grown. Other faces, endings or oxygen contents can give very different values."], "substrate": {"formula": "InGaP2", "space_group": "P-4m2", "lattice_lengths_A": [3.985, 3.985, 5.709], "face": "(112)", "cells_in_the_ending": 1, "outer_planes_before_relaxing": "InGaP₂, InGaP₂ at 2.1 Å", "on_the_relaxed_bare_face": "each element's outermost atom lies at a depth of 0.0 Å for P, 0.7 Å for In and 0.8 Å for Ga", "hse06_gap_eV": 1.78, "r2scan_rvv10_gap_without_spin_orbit_coupling_eV": 1.39, "spin_orbit_coupling_included": true, "bare_ionisation_energy_eV": 5.57, "bare_electron_affinity_eV": 3.79}, "film": {"formula": "WS2", "space_group": "P6_3/mmc", "lattice_lengths_A": [3.167, 3.167, 12.419], "face": "(0001)", "cells_in_the_ending": 1, "outer_planes_before_relaxing": "S, W at 1.6 Å", "on_the_relaxed_bare_face": "each element's outermost atom lies at a depth of 0.0 Å for S and 1.5 Å for W", "note": "The lattice lengths are the unstrained crystal's, and the bare levels the strained film's.", "hse06_gap_eV": 1.5, "r2scan_rvv10_gap_without_spin_orbit_coupling_eV": 1.11, "spin_orbit_coupling_included": true, "bare_ionisation_energy_eV": 5.56, "bare_electron_affinity_eV": 4.06}, "fit": "10 cells of WS₂(0001) on 2 of InGaP₂(112), with [1-100] along [1-10], in 90.4 Å² and 208 atoms; the film is strained by +2.7% and +1.3% in the plane and −0.5% along its normal", "values": {"valence_offset_eV": -0.03, "conduction_offset_eV": -0.31, "work_of_separation_J_per_m2": 0.26, "shortest_distance_across_A": 3.35, "interface_dipole_eV": -0.03, "alignment": "between types I and II, as the two valence edges are nearly level"}, "standard_errors": {}, "definitions": {"valence_offset_eV": "The film's valence edge less the substrate's.", "conduction_offset_eV": "The film's conduction edge less the substrate's.", "work_of_separation_J_per_m2": "The energy to part the interface into two relaxed slabs, with the film still strained.", "shortest_distance_across_A": "The shortest distance between an atom of the substrate and one of the film.", "interface_dipole_eV": "How far joining raises the film's levels against the substrate's, from where a common vacuum level puts them."}, "search": ["the learned potential PET-MAD, with D3's dispersion, relaxed 32 placings, and has a work of separation of 0.30 J/m² for this one", "InGaP₂ ends, before relaxing and in one cell of its face, in InGaP₂, InGaP₂ at 2.1 Å", "WS₂ ends, before relaxing and in one cell of its face, in S, W at 1.6 Å", "InGaP₂'s indices are on its ordered cell's axes, and its (112) is the (110) face of its parent zincblende"], "other_endings": [], "bonding": "shortest distance across 3.35 Å (S–P, the film's atom first); contacts within 1.17 times their covalent radii and 0.7 Å of both atoms' shortest: none", "structure": {"cell_A": [[5.635, 0.0, 0.0], [0.0, 16.044, 0.0], [0.0, 0.0, 60.48]], "symbols": "P In Ga P P In Ga P P In Ga P P In Ga P P In Ga P P In Ga P P In Ga P P In Ga P P In Ga P P In Ga P P In Ga P P In Ga P P In Ga P P In Ga P P In Ga P P In Ga P P In Ga P P In Ga P P In Ga P P In Ga P P In Ga P P In Ga P S W S S W S S W S S W S S W S S W S S W S S W S S W S S W S S W S S W S S W S S W S S W S S W S S W S S W S S W S S W S S W S S W S S W S S W S S W S S W S S W S S W S S W S S W S S W S S W S S W S S W S S W S S W S S W S S W S S W S S W S", "substrate_atoms": 88, "positions_from_the_learned_potential_A": [[4.18, 1.66, 7.74], [5.26, 3.82, 8.4], [5.23, 7.75, 8.46], [3.95, 5.89, 7.89], [1.4, 7.71, 9.95], [2.82, 1.78, 9.91], [2.81, 5.79, 9.99], [1.41, 3.87, 10.13], [4.22, 5.73, 11.93], [5.62, 7.84, 12.06], [5.62, 3.8, 12.06], [4.18, 1.89, 12.08], [1.41, 3.74, 13.95], [2.82, 5.83, 14.04], [2.82, 1.82, 14.04], [1.41, 7.92, 14.12], [4.23, 1.76, 15.96], [-0.0, 3.85, 16.04], [-0.0, 7.86, 16.04], [4.23, 5.95, 16.13], [1.41, 7.8, 17.96], [2.82, 1.87, 18.05], [2.82, 5.89, 18.05], [1.41, 3.97, 18.13], [4.23, 5.83, 19.97], [-0.0, 7.92, 20.05], [-0.0, 3.91, 20.05], [4.23, 1.99, 20.14], [1.41, 3.85, 21.97], [2.82, 5.94, 22.06], [2.82, 1.93, 22.06], [1.41, 0.01, 22.14], [4.19, 1.85, 23.99], [5.62, 3.93, 24.04], [5.63, 7.97, 24.04], [4.23, 6.04, 24.14], [1.43, 7.89, 25.97], [2.83, 1.94, 26.15], [2.83, 5.98, 26.09], [1.43, 4.06, 26.12], [3.98, 5.87, 28.17], [5.3, 15.96, 27.87], [5.28, 4.03, 27.61], [4.18, 2.12, 28.29], [4.18, 9.68, 7.74], [5.26, 11.84, 8.4], [5.23, 15.77, 8.46], [3.95, 13.91, 7.89], [1.4, 15.73, 9.95], [2.82, 9.8, 9.91], [2.81, 13.81, 9.99], [1.41, 11.9, 10.13], [4.22, 13.75, 11.93], [5.62, 15.86, 12.06], [5.62, 11.82, 12.06], [4.18, 9.91, 12.08], [1.41, 11.76, 13.95], [2.82, 13.86, 14.04], [2.82, 9.84, 14.04], [1.41, 15.95, 14.12], [4.23, 9.78, 15.96], [-0.0, 11.88, 16.04], [-0.0, 15.89, 16.04], [4.23, 13.97, 16.13], [1.41, 15.83, 17.96], [2.82, 9.9, 18.05], [2.82, 13.91, 18.05], [1.41, 11.99, 18.13], [4.23, 13.85, 19.97], [-0.0, 15.94, 20.05], [-0.0, 11.93, 20.05], [4.23, 10.01, 20.14], [1.41, 11.87, 21.97], [2.82, 13.96, 22.06], [2.82, 9.95, 22.06], [1.41, 8.03, 22.14], [4.2, 9.88, 23.99], [5.62, 11.96, 24.04], [5.63, 15.99, 24.07], [4.22, 14.07, 24.15], [1.39, 15.9, 26.02], [2.83, 9.98, 26.15], [2.83, 14.01, 26.1], [1.43, 12.08, 26.12], [3.98, 13.85, 28.16], [5.31, 7.94, 27.75], [5.28, 12.03, 27.63], [4.19, 10.1, 28.3], [4.7, 7.89, 52.74], [0.0, 6.29, 51.2], [4.7, 7.9, 49.65], [0.0, 6.29, 46.6], [4.7, 7.89, 45.05], [0.0, 6.29, 43.51], [4.7, 7.89, 40.42], [0.01, 6.29, 38.88], [4.7, 7.89, 37.33], [5.63, 6.3, 34.28], [4.69, 7.9, 32.73], [0.01, 6.3, 31.19], [4.7, 11.1, 52.74], [0.0, 9.5, 51.2], [4.7, 11.1, 49.65], [0.0, 9.5, 46.6], [4.7, 11.1, 45.05], [0.0, 9.5, 43.51], [4.7, 11.1, 40.42], [0.01, 9.5, 38.88], [4.7, 11.1, 37.33], [5.63, 9.51, 34.28], [4.68, 11.11, 32.74], [0.01, 9.5, 31.2], [1.88, 9.5, 52.74], [2.82, 7.89, 51.2], [1.88, 9.5, 49.65], [2.82, 7.89, 46.6], [1.88, 9.5, 45.05], [2.82, 7.9, 43.51], [1.88, 9.5, 40.42], [2.82, 7.89, 38.88], [1.88, 9.5, 37.33], [2.82, 7.9, 34.28], [1.88, 9.51, 32.74], [2.82, 7.91, 31.18], [4.7, 14.31, 52.74], [0.0, 12.71, 51.2], [4.7, 14.31, 49.65], [0.0, 12.71, 46.6], [4.7, 14.31, 45.05], [0.0, 12.71, 43.51], [4.7, 14.31, 40.42], [0.01, 12.71, 38.88], [4.7, 14.31, 37.33], [5.62, 12.72, 34.28], [4.68, 14.32, 32.73], [5.63, 12.71, 31.19], [1.88, 12.71, 52.74], [2.82, 11.1, 51.2], [1.88, 12.71, 49.65], [2.82, 11.1, 46.6], [1.88, 12.71, 45.05], [2.82, 11.1, 43.51], [1.88, 12.71, 40.42], [2.82, 11.1, 38.88], [1.88, 12.71, 37.33], [2.81, 11.11, 34.29], [1.86, 12.72, 32.75], [2.81, 11.12, 31.2], [4.7, 1.48, 52.74], [0.0, 15.92, 51.2], [4.7, 1.48, 49.65], [0.0, 15.92, 46.6], [4.7, 1.48, 45.05], [0.0, 15.92, 43.51], [4.7, 1.48, 40.42], [0.01, 15.92, 38.88], [4.7, 1.48, 37.33], [5.62, 15.93, 34.28], [4.68, 1.48, 32.73], [5.63, 15.92, 31.18], [1.88, 15.92, 52.74], [2.82, 14.31, 51.2], [1.88, 15.92, 49.65], [2.82, 14.31, 46.6], [1.88, 15.92, 45.05], [2.82, 14.31, 43.51], [1.88, 15.92, 40.42], [2.82, 14.31, 38.88], [1.88, 15.92, 37.33], [2.81, 14.32, 34.29], [1.86, 15.92, 32.75], [2.79, 14.33, 31.21], [4.7, 4.68, 52.74], [0.0, 3.08, 51.2], [4.7, 4.69, 49.65], [0.0, 3.08, 46.6], [4.7, 4.69, 45.05], [0.0, 3.08, 43.51], [4.7, 4.68, 40.42], [0.01, 3.08, 38.88], [4.7, 4.68, 37.33], [5.62, 3.09, 34.28], [4.69, 4.69, 32.73], [5.64, 3.09, 31.19], [1.88, 3.08, 52.74], [2.82, 1.48, 51.2], [1.88, 3.08, 49.65], [2.82, 1.48, 46.6], [1.88, 3.08, 45.05], [2.82, 1.48, 43.51], [1.88, 3.08, 40.42], [2.82, 1.48, 38.88], [1.88, 3.08, 37.33], [2.81, 1.49, 34.29], [1.87, 3.09, 32.75], [2.8, 1.48, 31.21], [1.88, 6.29, 52.74], [2.82, 4.68, 51.2], [1.88, 6.29, 49.65], [2.82, 4.68, 46.6], [1.88, 6.29, 45.05], [2.82, 4.69, 43.51], [1.88, 6.29, 40.42], [2.82, 4.69, 38.88], [1.88, 6.29, 37.33], [2.82, 4.7, 34.29], [1.88, 6.3, 32.73], [2.81, 4.68, 31.19]], "relaxed_positions_A": [[4.18, 1.66, 7.74], [5.26, 3.82, 8.4], [5.23, 7.75, 8.46], [3.95, 5.89, 7.89], [1.4, 7.71, 9.95], [2.82, 1.78, 9.91], [2.81, 5.79, 9.99], [1.41, 3.87, 10.13], [4.22, 5.73, 11.93], [5.62, 7.84, 12.06], [5.62, 3.8, 12.06], [4.18, 1.89, 12.08], [1.41, 3.74, 13.95], [2.82, 5.83, 14.04], [2.82, 1.82, 14.04], [1.41, 7.92, 14.12], [4.23, 1.76, 15.96], [0.0, 3.85, 16.04], [0.0, 7.86, 16.04], [4.23, 5.95, 16.13], [1.41, 7.8, 17.96], [2.82, 1.87, 18.05], [2.82, 5.89, 18.05], [1.41, 3.97, 18.13], [4.23, 5.83, 19.97], [0.0, 7.92, 20.05], [0.0, 3.91, 20.05], [4.23, 1.99, 20.14], [1.41, 3.85, 21.97], [2.82, 5.94, 22.06], [2.82, 1.93, 22.06], [1.41, 0.01, 22.14], [4.18, 1.85, 24.0], [5.62, 3.93, 24.04], [5.63, 7.97, 24.04], [4.23, 6.04, 24.14], [1.42, 7.89, 25.96], [2.82, 1.95, 26.17], [2.83, 5.99, 26.08], [1.43, 4.07, 26.12], [3.96, 5.87, 28.16], [5.27, 15.96, 27.78], [5.26, 4.03, 27.58], [4.19, 2.12, 28.3], [4.18, 9.68, 7.74], [5.26, 11.84, 8.4], [5.23, 15.77, 8.46], [3.95, 13.91, 7.89], [1.4, 15.73, 9.95], [2.82, 9.8, 9.91], [2.81, 13.81, 9.99], [1.41, 11.9, 10.13], [4.22, 13.75, 11.93], [5.62, 15.86, 12.06], [5.62, 11.82, 12.06], [4.18, 9.91, 12.08], [1.41, 11.76, 13.95], [2.82, 13.86, 14.04], [2.82, 9.84, 14.04], [1.41, 15.95, 14.12], [4.23, 9.78, 15.96], [0.0, 11.88, 16.04], [0.0, 15.89, 16.04], [4.23, 13.97, 16.13], [1.41, 15.83, 17.96], [2.82, 9.9, 18.05], [2.82, 13.91, 18.05], [1.41, 11.99, 18.13], [4.23, 13.85, 19.97], [0.0, 15.94, 20.05], [0.0, 11.93, 20.05], [4.23, 10.01, 20.14], [1.41, 11.87, 21.97], [2.82, 13.96, 22.06], [2.82, 9.95, 22.06], [1.41, 8.03, 22.14], [4.19, 9.87, 24.0], [5.62, 11.96, 24.04], [5.63, 16.0, 24.05], [4.23, 14.07, 24.14], [1.4, 15.91, 25.99], [2.83, 9.98, 26.16], [2.82, 14.02, 26.08], [1.43, 12.09, 26.12], [3.95, 13.86, 28.15], [5.28, 7.94, 27.72], [5.26, 12.03, 27.59], [4.2, 10.11, 28.31], [4.67, 7.9, 52.87], [-0.02, 6.3, 51.32], [4.67, 7.9, 49.78], [-0.02, 6.3, 46.72], [4.67, 7.9, 45.18], [-0.02, 6.3, 43.64], [4.68, 7.9, 40.55], [-0.02, 6.3, 39.0], [4.68, 7.9, 37.46], [5.63, 6.3, 34.33], [4.69, 7.9, 32.79], [0.01, 6.3, 31.25], [4.67, 11.11, 52.87], [-0.02, 9.51, 51.32], [4.67, 11.11, 49.78], [-0.02, 9.51, 46.72], [4.67, 11.11, 45.18], [-0.02, 9.51, 43.64], [4.68, 11.11, 40.55], [-0.02, 9.51, 39.0], [4.68, 11.11, 37.46], [5.63, 9.5, 34.34], [4.68, 11.11, 32.79], [0.01, 9.51, 31.26], [1.86, 9.51, 52.87], [2.8, 7.9, 51.32], [1.86, 9.51, 49.78], [2.8, 7.9, 46.72], [1.86, 9.51, 45.18], [2.8, 7.9, 43.64], [1.86, 9.51, 40.55], [2.8, 7.9, 39.0], [1.86, 9.51, 37.46], [2.82, 7.9, 34.34], [1.88, 9.51, 32.8], [2.81, 7.91, 31.25], [4.67, 14.32, 52.87], [-0.02, 12.72, 51.32], [4.67, 14.32, 49.78], [-0.02, 12.72, 46.72], [4.67, 14.32, 45.18], [-0.02, 12.72, 43.64], [4.68, 14.32, 40.55], [-0.02, 12.72, 39.0], [4.68, 14.32, 37.46], [5.62, 12.71, 34.34], [4.67, 14.32, 32.8], [5.63, 12.71, 31.25], [1.86, 12.72, 52.87], [2.8, 11.11, 51.32], [1.86, 12.72, 49.78], [2.8, 11.11, 46.72], [1.86, 12.72, 45.18], [2.8, 11.11, 43.64], [1.86, 12.72, 40.55], [2.8, 11.11, 39.0], [1.86, 12.72, 37.46], [2.82, 11.11, 34.35], [1.86, 12.72, 32.81], [2.8, 11.12, 31.26], [4.67, 1.48, 52.87], [-0.02, 15.92, 51.32], [4.67, 1.49, 49.78], [-0.02, 15.92, 46.72], [4.67, 1.49, 45.18], [-0.02, 15.93, 43.64], [4.68, 1.48, 40.55], [-0.02, 15.92, 39.0], [4.68, 1.48, 37.46], [5.61, 15.92, 34.34], [4.68, 1.49, 32.79], [5.63, 15.92, 31.26], [1.86, 15.92, 52.87], [2.8, 14.32, 51.32], [1.86, 15.93, 49.78], [2.8, 14.32, 46.72], [1.86, 15.92, 45.18], [2.8, 14.32, 43.64], [1.86, 15.92, 40.55], [2.8, 14.32, 39.0], [1.86, 15.92, 37.46], [2.81, 14.32, 34.36], [1.86, 15.92, 32.82], [2.79, 14.33, 31.28], [4.67, 4.69, 52.87], [-0.02, 3.09, 51.32], [4.67, 4.69, 49.78], [-0.02, 3.09, 46.72], [4.67, 4.69, 45.18], [-0.02, 3.09, 43.64], [4.68, 4.69, 40.55], [-0.02, 3.09, 39.0], [4.68, 4.69, 37.46], [5.62, 3.09, 34.34], [4.69, 4.69, 32.79], [5.64, 3.09, 31.26], [1.86, 3.09, 52.87], [2.8, 1.48, 51.32], [1.86, 3.09, 49.78], [2.8, 1.48, 46.72], [1.86, 3.09, 45.18], [2.8, 1.49, 43.64], [1.86, 3.09, 40.55], [2.8, 1.48, 39.0], [1.86, 3.09, 37.46], [2.81, 1.49, 34.36], [1.87, 3.09, 32.81], [2.79, 1.47, 31.27], [1.86, 6.3, 52.87], [2.8, 4.69, 51.32], [1.86, 6.3, 49.78], [2.8, 4.69, 46.72], [1.86, 6.3, 45.18], [2.8, 4.69, 43.64], [1.86, 6.3, 40.55], [2.8, 4.69, 39.0], [1.86, 6.3, 37.46], [2.82, 4.7, 34.34], [1.88, 6.3, 32.8], [2.81, 4.68, 31.26]], "largest_force_eV_per_A": 0.024}, "run_times": ["structure search with the learned potential PET-MAD and D3 (208 atoms): 305 s on 16 vCPUs (AMD EPYC).", "r²SCAN+rVV10 potentials and edges of a bulk crystal in our DFT code, 2 runs (4 to 6 atoms): 5 to 7 s each on 16 vCPUs (AMD EPYC).", "HSE06 band edges of a bulk crystal in our DFT code, 2 runs (4 to 6 atoms): 8 to 10 s each on 16 vCPUs (AMD EPYC).", "r²SCAN+rVV10 relaxation of a slab in our DFT code, 3 runs (88 to 208 atoms): 122 to 1,549 s each on 16 vCPUs (AMD EPYC).", "r²SCAN+rVV10 single point of a slab in our DFT code, 3 runs (88 to 208 atoms): 43 to 232 s each on 16 vCPUs (AMD EPYC)."]}